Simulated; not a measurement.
{"formula": "Pt5GeAs", "space_group": "P4/mmm", "property": "plasma frequency and Fermi velocity", "method": {"name": "r²SCAN", "program": "The DFT code and BoltzTraP2 26.3.1", "known_error": "In our tests on 28 metals, its plasma frequencies missed the measured ones by 13% in the median and were mostly too high, most of all in the magnets Fe and FeSn, at 1.7 and 2.6 times the measured."}, "notes": ["BoltzTraP2 interpolated the bands from 440 irreducible k-points. The sums over the Fermi surface are at 300 K, without spin–orbit coupling. The plasma frequency is Drude's, unscreened. All electrons are taken to have one mean free path λ, which isn't calculated. Correlations that make electrons heavier are left out."], "structure": {"cell": {"a": 3.933, "c": 7.231}, "sites": [["Pt", "1a", 0, 0, 0], ["Pt", "4i", 0, 0.5, 0.2781], ["Ge", "1c", 0.5, 0.5, 0], ["As", "1b", 0, 0, 0.5]], "relaxed_in": "r²SCAN", "starting_structure": "a guess, made by putting other elements into a known structure and scaling its cell"}, "values": {"plasma_frequency_eV": 3.69, "rms_fermi_velocity_1e5_m_per_s": 3.76, "resistivity_times_mean_free_path_1e-16_ohm_m2": 14.9, "lowest_plasma_frequency_eV": 3.25, "highest_plasma_frequency_eV": 4.45, "resistivity_times_mean_free_path_along_best_axis_1e-16_ohm_m2": 10.6, "resistivity_times_mean_free_path_along_worst_axis_1e-16_ohm_m2": 18.6}, "ground_state": {"method": "r²SCAN", "program": "dft", "energy_above_hull_meV_per_atom": 128, "magnetic_order": "none"}, "notes_on_the_results": {"notes": ["The plasma frequency is 3.25 eV in the ab plane and 4.45 along c, with a root mean square of 3.69. On their own k-mesh, these sums have 0.59 states per eV and atom at the Fermi level.", "The resistivity times λ is 18.6 × 10⁻¹⁶ Ω m² in the ab plane and 10.6 along c, with a harmonic mean of 14.9."]}, "run_times": {"this_property": ["r²SCAN single point with band energies, 2 runs (7 atoms, 384 k-points): 14 s (bands at 75 k-points) and 16 s (bands at 175 k-points) on 4 vCPUs (AMD EPYC).", "r²SCAN single point with band energies, 3 runs (7 atoms, 384 k-points): from 8 s (bands at 440 k-points) to 10 s (bands at 320 k-points) on 16 vCPUs (AMD EPYC), summing to 27 s.", "BoltzTraP2, band interpolation and Boltzmann transport, 3 runs (7 atoms, 5 bands): from 5 s (75 irreducible k-points) to 6 s (440 irreducible k-points) on 4 vCPUs (AMD EPYC), summing to 17 s.", "Together these used 10 vCPU-minutes."]}}